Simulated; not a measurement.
{"formula": "InP5", "space_group": "Pmc2_1", "property": "Seebeck coefficient against doping and temperature", "of": {"carriers": "holes"}, "method": {"name": "Boltzmann equation at a constant relaxation time, on r²SCAN's bands with spin–orbit coupling and without rVV10", "program": "The DFT code and BoltzTraP2 26.3.1", "known_error": "In our tests on 18 doped crystals with gaps under 1 eV in r²SCAN, it missed 76 measured coefficients by 24 μV/K in the median, and nine in ten by under 100. Our checks add no k-points between the lines that a note describes, so a value can occasionally be off by several times what they show, above all where many bands cross near an edge, as in a supercell."}, "notes": ["The undoped values hang on the gap, and the coefficient above all on the assumption that electrons and holes have the same relaxation time. At 300 K they hold only for a perfect crystal, since a real one's defects can outnumber so few carriers.", "Each mass is that of one parabolic band with as many holes and the same conductivity or Seebeck coefficient. Those are of the holes alone, and count the undoped crystal's own among them.", "The values without an axis are for grains of all orientations side by side.", "While one sign of carrier conducts, the coefficient depends on how the relaxation time changes with energy, and not on its length. The second set of values has scattering in proportion to the density of states, which in doped crystals missed measurements by more, nearly always falling short, and sometimes had the wrong sign.", "Doping only moves the Fermi level in the static crystal's bands, which is crude at 10²¹ per cm³. Phonon drag and polarons are left out, and whether the crystal can be so doped or so heated isn't calculated."], "caution": "Some of these results are doubtful; see the notes after them.", "values": {"net_doping_per_cm3": [1e+18, 1e+19, 1e+20, 1e+21], "seebeck_coefficient_microvolt_per_K": {"300 K": [536, 338, 150, 64], "600 K": [577, 434, 243, 99], "900 K": [72, 391, 298, 125]}, "seebeck_coefficient_with_scattering_by_density_of_states_microvolt_per_K": {"300 K": [500, 303, 118, 6], "600 K": [475, 373, 180, 34], "900 K": [-68, 278, 226, 64]}, "seebeck_coefficient_by_axis_microvolt_per_K": {"a": {"300 K": [513, 315, 123, 25], "600 K": [561, 388, 196, 55], "900 K": [229, 390, 249, 92]}, "b": {"300 K": [573, 375, 183, 69], "600 K": [553, 466, 272, 110], "900 K": [-50, 361, 320, 138]}, "c": {"300 K": [551, 354, 166, 79], "600 K": [610, 459, 268, 110], "900 K": [85, 412, 315, 130]}}, "conductivity_over_relaxation_time_1e18_per_ohm_m_s": {"300 K": [0.037, 0.37, 3.7, 31], "600 K": [0.037, 0.35, 3.4, 29], "900 K": [0.2, 0.36, 3.0, 26]}, "conductivity_over_relaxation_time_by_axis_1e18_per_ohm_m_s": {"a": {"300 K": [0.056, 0.56, 4.9, 20], "600 K": [0.042, 0.4, 3.6, 18], "900 K": [0.14, 0.32, 2.6, 16]}, "b": {"300 K": [0.019, 0.2, 2.3, 28], "600 K": [0.027, 0.24, 2.5, 26], "900 K": [0.21, 0.31, 2.5, 24]}, "c": {"300 K": [0.036, 0.36, 3.8, 46], "600 K": [0.042, 0.4, 4.0, 42], "900 K": [0.25, 0.46, 3.9, 37]}}, "undoped_seebeck_coefficient_microvolt_per_K": {"300 K": -248, "600 K": -62, "900 K": -5}, "undoped_seebeck_coefficient_with_scattering_by_density_of_states_microvolt_per_K": {"300 K": -695, "600 K": -270, "900 K": -126}, "undoped_seebeck_coefficient_by_axis_microvolt_per_K": {"a": {"300 K": 296, "600 K": 206, "900 K": 170}, "b": {"300 K": -812, "600 K": -305, "900 K": -123}, "c": {"300 K": -44, "600 K": 1, "900 K": 3}}, "undoped_conductivity_over_relaxation_time_1e18_per_ohm_m_s": {"300 K": 9.6e-06, "600 K": 0.014, "900 K": 0.2}, "undoped_conductivity_over_relaxation_time_by_axis_1e18_per_ohm_m_s": {"a": {"300 K": 9.4e-06, "600 K": 0.011, "900 K": 0.14}, "b": {"300 K": 1.2e-05, "600 K": 0.016, "900 K": 0.22}, "c": {"300 K": 7.7e-06, "600 K": 0.014, "900 K": 0.25}}, "undoped_carriers_of_each_sign_per_cm3": {"300 K": 100000000000000.0, "600 K": 1.7e+17, "900 K": 3.2e+18}, "fermi_level_below_the_valence_band_top_eV": {"300 K": [-0.1, -0.04, 0.04, 0.22], "600 K": [-0.25, -0.13, 0.0, 0.2], "900 K": [-0.33, -0.25, -0.07, 0.17]}, "conductivity_mass_in_electron_masses": {"300 K": [0.76, 0.76, 0.77, 0.9], "600 K": [0.81, 0.82, 0.83, 0.98], "900 K": [0.92, 0.92, 0.93, 1.1]}, "seebeck_mass_in_electron_masses": {"300 K": [1.4, 1.4, 1.3, 2.2], "600 K": [1.5, 1.5, 1.5, 1.8], "900 K": [1.5, 1.5, 1.6, 1.6]}, "highest_power_factor_over_relaxation_time_1e10_W_per_m_K2_s": {"300 K": 13, "600 K": 30, "900 K": 43}, "doping_at_that_power_factor_per_cm3": {"300 K": 1e+21, "600 K": 7e+20, "900 K": 6e+20}, "seebeck_coefficient_at_that_power_factor_microvolt_per_K": {"300 K": 64, "600 K": 120, "900 K": 160}, "with_a_coefficient_of_at_least_100_microvolt_per_K": {"highest_power_factor_over_relaxation_time_1e10_W_per_m_K2_s": {"300 K": 8.3}, "doping_at_that_power_factor_per_cm3": {"300 K": 1e+20}, "seebeck_coefficient_at_that_power_factor_microvolt_per_K": {"300 K": 148}}, "gap_of_these_bands_eV": 0.64}, "structure": {"cell": {"a": 6.447, "b": 6.603, "c": 11.988}, "sites": [["In", "2a", 0, 0.0239, 0], ["In", "2b", 0.5, 0.2455, 0.3318], ["P", "2a", 0, 0.3619, 0.2941], ["P", "2a", 0, 0.3121, 0.8195], ["P", "2a", 0, 0.3952, 0.1158], ["P", "2b", 0.5, 0.1421, 0.9793], ["P", "2b", 0.5, 0.3209, 0.8247], ["P", "2b", 0.5, 0.3847, 0.1066], ["P", "4c", 0.251, 0.394, 0.568], ["P", "4c", 0.2528, 0.1831, 0.7172]], "relaxed_in": "r²SCAN+rVV10", "starting_structure": "a guess, made by putting other elements into another crystal's structure, and relaxing or resizing it with learned potentials"}, "ground_state": {"method": "r²SCAN+rVV10", "program": "dft", "energy_above_hull_meV_per_atom": 103, "magnetic_order": "none"}, "notes_on_the_results": {"notes": ["The undoped crystal's own electrons and holes change the coefficient by 10 μV/K or more up to 10¹⁸ per cm³ at 600 K and up to 10¹⁹ at 900 K, and the second set's often at heavier doping and lower temperature too. Those values hang on the gap, and on giving electrons and holes the same relaxation time. r²SCAN usually makes a gap too narrow. HSE06 gives these bands a gap of 0.90 eV.", "The bands have a gap of 0.64 eV, against a gap of 0.66 eV without spin–orbit coupling.", "Within 0.3 eV of their top, the valence bands have maxima at a point near k = (0.38, 0, 0) (2 valleys), at a point near k = (0, 0.3, 0.28) (4 valleys, 0.19 eV lower) and at a point near k = (0.5, 0.28, 0.5) (2 valleys, in one spin–orbit branch, 0.30 eV lower). Here k is in the reciprocal axes of the conventional cell. Valleys with a barrier of under 15 meV between them count as one. Where the coupling parts the spins, a valley that is named for a point may lie beside it. Where two bands cross, the interpolation can make the crossing look like a valley.", "The sums count the calculated bands' states within 1.2 eV of the band edges, with BoltzTraP2's limit on the Fermi function's argument (fd._FD_XMAX) set to 60. For the second set, our script finds the mean squared velocity at each energy in bins of 0.005 meV, on up to eight randomly shifted k-meshes.", "BoltzTraP2 interpolated the bands from 1,140 k-points that symmetry leaves distinct, and misses further points near the edges by about 2 meV. The crystal's lattice planes lie up to 12.0 Å apart, so each k-point near a band edge was put on a line of 16 across the zone, at right angles to those planes. As a check, the sums were repeated with lines of half as many, and with a Fourier series that is smoother from one line to the next, each time with other random shifts. That changes the given tables of Seebeck coefficients and conductivities by 5% or less, with a coefficient's size taken as at least 86 μV/K and at most 500.", "The highest power factor is sought among the dopings of 10¹⁷ to 10²¹ per cm³ that give the coefficient the carriers' own sign, and leave the Fermi level within 0.5 eV of the gap. At 300 K it is still rising at one of those limits. At 300 K its coefficient is under 100 μV/K in size, so the carriers' own conduction of heat would leave a poor thermoelectric.", "The remaining notes are on the crystal's structure and ground state.", "The crystal's strongest bonds, judged by their lengths, formed layers before its relaxation, and now form a three-dimensional network.", "At its size, the gap in r²SCAN+rVV10 is typically 20 to 40% too narrow, by our tests, and can be under half the real one."]}, "run_times": {"this_property": ["r²SCAN single point, 2 runs (24 atoms): 14 s (18 k-points) and 22 s (72 k-points) on 4 vCPUs (AMD EPYC).", "r²SCAN single point with band energies, 3 runs (24 atoms, 48 k-points): from 13 s (bands at 26 k-points) to 17 s (bands at 72 k-points) on 16 vCPUs (AMD EPYC), summing to 44 s.", "r²SCAN+SOC single point with band energies, 5 runs (24 atoms, 48 k-points): from 46 s (bands at 24 k-points) to 4.5 min (bands at 116 k-points) on 16 vCPUs (Intel Xeon), summing to 12 min.", "r²SCAN+SOC single point with band energies, 4 runs (24 atoms, 48 k-points): from 6.6 min to 13 min (both of those: bands at 194 k-points) on 16 vCPUs (Intel Xeon), summing to 37 min.", "BoltzTraP2, band interpolation and Boltzmann transport, 3 runs (24 atoms, 32 bands): from 34 s (600 irreducible k-points) to 53 s (1,140 irreducible k-points) on 4 vCPUs (AMD EPYC), summing to 2.1 min.", "BoltzTraP2, band interpolation and search for valleys (24 atoms, 32 bands, 368 irreducible k-points): 5 s on 4 vCPUs (AMD EPYC).", "Together these used 14 vCPU-hours."]}}